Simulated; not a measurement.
{"formula": "Fr2NaCuF6", "space_group": "Fm-3m", "property": "effective masses", "method": {"name": "r²SCAN without spin–orbit coupling or phonons, as the bare bands' conductivity masses, averaged over each edge's carriers at 300 K", "program": "The DFT code and BoltzTraP2 26.3.1"}, "notes": ["The distance to the next band is the least at one k-point, among the states within 0.1 eV of the edge.", "The masses are averaged over magnetic domains.", "Spin–orbit coupling on its heavy atoms can change the masses markedly.", "Spin–orbit coupling splits a degenerate valence top, and in our tests on nine cubic crystals made the holes' density-of-states mass 1.8 times lighter.", "The moments are held in their order, which a real crystal may have lost at 300 K. Another order, even of nearly the same energy, can halve or double a heavy mass.", "The remaining notes are on the crystal's structure and ground state.", "Nearly all the compounds of Fr from which the hull is built are copies of like elements' compounds, so a missing competing phase is likelier than usual.", "With spin–orbit coupling a gap in r²SCAN is usually too narrow, so it needn't be nearer the real one than the gap without.", "r²SCAN can choose the wrong magnetic order, or give one to a crystal that really has none."], "caution": "Some of these results are doubtful; see the notes after them.", "values": {"electron_mass_mₑ": 7.7, "electron_density_of_states_mass_mₑ": 7.6, "effective_density_of_conduction_states_at_300_K_per_cm3": 5.3e+20, "distance_to_the_next_conduction_band_of_its_spin_eV": 0.02, "hole_mass_mₑ": 9.6, "hole_density_of_states_mass_mₑ": 15, "effective_density_of_valence_states_at_300_K_per_cm3": 1.5e+21, "distance_to_the_next_valence_band_of_its_spin_eV": 0.0}, "structure": {"cell": {"a": 8.812}, "sites": [["Fr", "8c", 0.25, 0.25, 0.25], ["Na", "4a", 0, 0, 0], ["Cu", "4b", 0.5, 0.5, 0.5], ["F", "24e", 0.282, 0, 0]], "relaxed_in": "r²SCAN", "starting_structure": "a guess, made by putting other elements into another crystal's structure, with its cell estimated from like compounds, by learned potentials and a fit to DFT's volumes"}, "ground_state": {"method": "r²SCAN", "program": "dft", "energy_above_hull_meV_per_atom": 0, "magnetic_order": "antiferromagnetic"}, "notes_on_the_results": {"notes": ["Two bands of one spin meet at the valence top, to within 5 meV.", "The gap of these bands, 2.10 eV, is well under HSE06's, 3.73, but HSE06 can overstate the gaps of such compounds, so either may be the nearer.", "The magnetic cell is twice as large as the crystal's primitive cell. That folds the bands, so the next band can be the same one, brought from another wavevector.", "The remaining notes are on the crystal's structure and ground state.", "Without a U, the gap in r²SCAN of a compound with moments on an open d shell can be several times too narrow."], "on_the_method": {"known_error": "We have no test on magnets or on bands as narrow as its electrons' and holes', whose masses depend strongly on the functional, and whose real carriers often hop as small polarons."}}, "run_times": {"this_property": ["r²SCAN single point with band energies, 6 runs (20 atoms, 108 k-points, spin-polarised): from 14 s (bands at 24 k-points) to 2.3 min (bands at 320 k-points) on 16 vCPUs, summing to 6.2 min.", "BoltzTraP2, band interpolation and Boltzmann transport (20 atoms, 30 bands, 206 irreducible k-points): 6 s on 4 vCPUs (AMD EPYC).", "Together these used 99 vCPU-minutes."]}}